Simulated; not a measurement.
{"formula": "La3YSe6", "space_group": "Pnnm", "property": "Bader charges", "method": {"name": "r²SCAN+rVV10, with Bader's analysis of the density", "program": "our DFT code", "known_error": "In our tests on over 100 crystals, our DFT code's and VASP's mean charges of an element differed by 0.01 e in the median, and by about 0.3 e at most, in perchlorates, where our DFT code's match a calculation with all the electrons."}, "notes": ["Sites are numbered by element in the order of the structure's list, and are given only where an element's atoms differ by 0.05 e or more.", "A Bader charge is not an oxidation state: in a salt it's usually smaller, and in an alloy it also counts how the atoms share the space.", "Our own script averages the atoms' charges, and gives any maximum of the density on a bond between two like atoms of a non-metal or metalloid to those atoms."], "caution": "The crystal's structure or ground state is in some doubt; see the notes after the results.", "values": {"mean_charges_e": {"La": 1.85, "Y": 1.95, "Se": -1.25}, "charges_of_unlike_sites_e": {"La1": 1.87, "La2": 1.82, "La3": 1.84, "Se1": -1.22, "Se2": -1.22, "Se3": -1.21, "Se4": -1.28, "Se5": -1.27, "Se6": -1.29}, "mean_basin_volumes_Å3": {"La": 21.7, "Y": 14.8, "Se": 32.4}}, "structure": {"cell": {"a": 14.75, "b": 17.788, "c": 4.187}, "sites": [["La", "4g", 0.2498, 0.1012, 0], ["La", "4g", 0.3184, 0.8487, 0], ["La", "4g", 0.4521, 0.2811, 0], ["Y", "2a", 0, 0, 0], ["Y", "2c", 0, 0.5, 0], ["Se", "4g", 0.1047, 0.2463, 0], ["Se", "4g", 0.1246, 0.8872, 0], ["Se", "4g", 0.1862, 0.7096, 0], ["Se", "4g", 0.1897, 0.4763, 0], ["Se", "4g", 0.4066, 0.579, 0], ["Se", "4g", 0.4768, 0.1066, 0]], "relaxed_in": "r²SCAN+rVV10", "starting_structure": "a guess, made by putting other elements into another crystal's structure, and relaxing or resizing it with learned potentials"}, "ground_state": {"method": "r²SCAN+rVV10", "program": "our DFT code", "energy_above_hull_meV_per_atom": 0, "magnetic_order": "none"}, "notes_on_the_results": {"notes": ["The remaining notes are on the crystal's structure and ground state.", "At its size, the gap in r²SCAN+rVV10 is typically 20 to 40% too narrow, by our tests, and can be under half the real one."]}, "run_times": {"this_property": ["Our DFT code, r²SCAN+rVV10 single point with Bader charges (40 atoms, 40 k-points): 60 s on 16 vCPUs (Intel Xeon)."]}}